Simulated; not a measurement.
{"material": "F-43m InSb(110) on I-42d ZnSnP₂(110)", "family": "junctions of semiconductors and insulators", "design": {"substrate": "ZnSnP2", "film": "InSb", "fit": 1}, "method": "One abrupt interface between two stoichiometric slabs in vacuum, at 0 K, with the film strained to the substrate. Indices are on the axes of each space group's standard setting. Each crystal was relaxed beforehand in r²SCAN+rVV10 in VASP. The learned potential PET-MAD ranked its faces and endings, and with D3 chose the arrangement, and but for magnetic metals and some other magnets set the film's thinning and inner displacements and each slab's far face, which DFT holds as they are. r²SCAN+rVV10 in our DFT code (PAW, 480 eV, dipole correction) relaxed up to 6 Å on each side of the interface, and the same atoms of each slab alone, for up to three pairs of endings. The values are those of the pair with the highest work of separation less the cost of its two cuts, which is the potential's less what the bare slabs gain in DFT. Band edges are those of the unstrained bulk crystals in HSE06, plus any spin–orbit shift from r²SCAN in VASP, lined up by the atoms' potentials in each slab's middle, and followed to the interface along any field there.", "check_against_measurements": {"summary": "The valence offsets were compared with published measurements on 103 pairs, whatever face was measured, and the conduction offsets on 40, many of them derived from measured gaps. They were 0.91 and 0.93 eV off (root mean square). Half of the valence offsets were within 0.38 eV, but 19 missed by over 1 eV, and the worst by 3.9 eV. Sorted afterwards, those with a face that is said to be made neutral by a partly filled plane, or with a warning of a field, did no better than predicting no change, and those with a gap of over 6 eV were about 1.2 eV off. The work and the dipole are unchecked. About a fifth of the library was added after this comparison: most of its magnets, ordered alloys and semimetals, every crystal of over 24 atoms, and those with Pr, Nd or a noble gas.", "properties": {"valence offset": {"bar": "missed, with a mean error in a change of 0.92 eV, against a bar of 0.35 and 1.76 for predicting no change", "least_change_taken_as_resolved": "0.95 eV"}, "conduction offset": {"bar": "missed, with a mean error in a change of 0.70 eV, against a bar of 0.35 and 1.42 for predicting no change", "least_change_taken_as_resolved": "0.95 eV"}}}, "known_limit": "Our DFT code often warns that a k-mesh, which is shifted off Γ, lacks the crystal's symmetry. For 107 bulk crystals with that warning, the HSE06 gaps were within 0.1 eV of VASP's. Its effect on the slabs is untested.", "warnings": ["Nothing tests how far the two crystals would react in time, or whether this interface could be grown. Other faces, endings or oxygen contents can give very different values."], "caution": "Some of these results are doubtful; see the notes after them.", "substrate": {"formula": "ZnSnP2", "space_group": "I-42d", "lattice_lengths_A": [5.631, 5.631, 11.285], "face": "(110)", "cells_in_the_ending": 1, "outer_planes_before_relaxing": "ZnSnP₂, ZnSnP₂ at 2.1 Å", "on_the_relaxed_bare_face": "each element's outermost atom lies at a depth of 0.0 Å for P, 0.6 Å for Sn and 0.7 Å for Zn", "hse06_gap_eV": 1.72, "r2scan_rvv10_gap_without_spin_orbit_coupling_eV": 1.29, "spin_orbit_coupling_included": true, "bare_ionisation_energy_eV": 5.61, "bare_electron_affinity_eV": 3.9}, "film": {"formula": "InSb", "space_group": "F-43m", "lattice_lengths_A": [6.528, 6.528, 6.528], "face": "(110)", "cells_in_the_ending": 1, "outer_planes_before_relaxing": "InSb, InSb at 2.3 Å", "on_the_relaxed_bare_face": "each element's outermost atom lies at a depth of 0.0 Å for Sb and 0.8 Å for In", "note": "The lattice lengths are the unstrained crystal's, and the bare levels the strained film's.", "hse06_gap_eV": 0.09, "r2scan_rvv10_gap_without_spin_orbit_coupling_eV": 0.09, "spin_orbit_coupling_included": true, "bare_ionisation_energy_eV": 4.58, "bare_electron_affinity_eV": 4.49}, "fit": "3 cells of InSb(110) on 2 of ZnSnP₂(110), with [1-1-2] along [1-10], in 89.9 Å² and 156 atoms; the film is strained by −0.2% and −0.4% in the plane and +0.3% along its normal", "values": {"valence_offset_eV": 0.42, "conduction_offset_eV": -1.21, "work_of_separation_J_per_m2": 0.83, "shortest_distance_across_A": 2.54, "interface_dipole_eV": -0.62, "alignment": "straddling (type I), with the lower conduction edge in InSb and the higher valence edge in InSb"}, "standard_errors": {}, "definitions": {"valence_offset_eV": "The film's valence edge less the substrate's.", "conduction_offset_eV": "The film's conduction edge less the substrate's.", "work_of_separation_J_per_m2": "The energy to part the interface into two relaxed slabs, with the film still strained.", "shortest_distance_across_A": "The shortest distance between an atom of the substrate and one of the film.", "interface_dipole_eV": "How far joining raises the film's levels against the substrate's, from where a common vacuum level puts them."}, "search": ["the learned potential PET-MAD, with D3's dispersion, relaxed 32 placings, and has a work of separation of 0.86 J/m² for this one", "ZnSnP₂ ends, before relaxing and in one cell of its face, in ZnSnP₂, ZnSnP₂ at 2.1 Å", "InSb ends, before relaxing and in one cell of its face, in InSb, InSb at 2.3 Å"], "other_endings": [], "bonding": "shortest distance across 2.54 Å (Sb–P, the film's atom first); contacts within 1.17 times their covalent radii and 0.7 Å of both atoms' shortest: Sb–P 2.2 per nm² at 2.54–2.59 Å, In–P 2.2 per nm² at 2.63–2.67 Å, Sb–Zn 1.1 per nm² at 2.64 Å, In–Sn 2.2 per nm² at 2.80–3.19 Å", "structure": {"cell_A": [[4.591, 6.506, 0.0], [-9.221, 6.506, 0.0], [0.0, 0.0, 60.48]], "symbols": "P Zn Sn P P Zn Sn P P Zn Sn P P Zn Sn P P Zn Sn P P Zn Sn P P Zn Sn P P Zn Sn P P Zn Sn P P Zn Sn P P Zn Sn P P Zn Sn P P Zn Sn P P Zn Sn P P Zn Sn P P Zn Sn P P Zn Sn P P Zn Sn P P Zn Sn P P Zn Sn P P Zn Sn P P Zn Sn P P Zn Sn P P Zn Sn P In Sb In Sb In Sb In Sb In Sb In Sb In Sb In Sb In Sb In Sb In Sb In Sb In Sb In Sb In Sb In Sb In Sb In Sb In Sb In Sb In Sb In Sb In Sb In Sb In Sb In Sb In Sb In Sb In Sb In Sb", "substrate_atoms": 96, "positions_from_the_learned_potential_A": [[-3.33, 7.29, 7.57], [-0.83, 3.08, 8.16], [-5.51, 6.22, 8.13], [1.23, 3.89, 7.51], [-4.7, 10.49, 9.66], [2.24, 3.29, 9.6], [-9.19, 6.5, 9.72], [-6.86, 7.43, 9.83], [1.2, 4.12, 11.62], [-5.76, 6.5, 11.74], [-1.16, 3.24, 11.73], [-3.5, 7.24, 11.82], [-6.97, 7.25, 13.63], [0.0, 0.0, 13.72], [2.3, 3.25, 13.72], [-4.57, 10.64, 13.8], [-3.42, 7.39, 15.62], [-1.16, 3.25, 15.71], [-5.77, 6.51, 15.71], [1.09, 4.0, 15.79], [-4.68, 10.5, 17.61], [2.3, 3.25, 17.7], [0.0, 0.0, 17.7], [-6.87, 7.39, 17.78], [1.19, 4.14, 19.6], [-5.77, 6.51, 19.69], [-1.16, 3.25, 19.69], [-3.52, 7.25, 19.77], [-6.97, 7.25, 21.59], [0.0, 0.0, 21.68], [2.3, 3.25, 21.68], [-4.57, 10.64, 21.77], [-3.42, 7.39, 23.58], [-1.16, 3.25, 23.67], [-5.77, 6.51, 23.67], [1.09, 4.0, 23.76], [-4.62, 10.46, 25.62], [-6.85, 9.71, 25.59], [-9.15, 6.48, 25.62], [-6.8, 7.36, 25.81], [1.16, 4.16, 27.31], [-5.71, 6.48, 27.83], [-1.15, 3.27, 27.51], [-3.42, 7.21, 27.88], [-7.13, 7.43, 29.51], [-4.56, 12.89, 29.26], [1.75, 3.53, 29.67], [-4.92, 10.64, 29.77], [-1.02, 0.79, 7.57], [-3.14, 9.59, 8.16], [1.4, 6.22, 8.13], [-1.08, 10.4, 7.51], [-2.38, 3.98, 9.66], [-0.07, 9.8, 9.6], [-2.28, 6.5, 9.72], [0.04, 7.43, 9.83], [-5.71, 4.12, 11.62], [1.15, 6.5, 11.74], [-3.48, 9.75, 11.73], [3.4, 7.24, 11.82], [-0.06, 7.25, 13.63], [-2.31, 6.51, 13.72], [-4.61, 3.25, 13.72], [-2.26, 4.14, 13.8], [-1.1, 0.88, 15.62], [-3.47, 9.76, 15.71], [1.14, 6.51, 15.71], [-1.22, 10.5, 15.79], [-2.36, 4.0, 17.61], [-4.61, 3.25, 17.7], [-2.31, 6.51, 17.7], [0.04, 7.39, 17.78], [-5.71, 4.14, 19.6], [1.14, 6.51, 19.69], [-3.47, 9.76, 19.69], [3.39, 7.25, 19.77], [-0.06, 7.25, 21.59], [-2.31, 6.51, 21.68], [-4.61, 3.25, 21.68], [-2.26, 4.14, 21.77], [-1.1, 0.88, 23.58], [-3.47, 9.76, 23.67], [1.14, 6.51, 23.67], [-1.22, 10.5, 23.76], [-2.45, 4.02, 25.53], [-0.09, 9.79, 25.7], [-2.35, 6.53, 25.68], [-0.02, 7.43, 25.72], [-5.74, 4.13, 27.65], [1.14, 6.47, 27.52], [-3.51, 9.73, 27.8], [3.33, 7.26, 27.58], [0.26, 7.29, 29.5], [-1.96, 6.46, 29.65], [-4.56, 3.33, 29.75], [-2.08, 4.1, 29.68], [1.69, 5.4, 52.16], [-5.23, 10.54, 52.97], [-0.61, 2.67, 50.46], [1.68, 7.54, 50.37], [1.68, 5.87, 48.09], [-5.24, 10.75, 48.09], [-0.61, 2.62, 45.78], [1.68, 7.49, 45.78], [1.68, 5.87, 43.46], [-5.24, 10.75, 43.46], [-0.61, 2.62, 41.15], [1.68, 7.49, 41.15], [1.68, 5.87, 38.83], [-5.24, 10.75, 38.83], [-0.61, 2.62, 36.52], [1.68, 7.49, 36.52], [1.58, 5.81, 34.17], [-5.23, 10.85, 34.27], [-0.73, 2.78, 31.6], [1.66, 7.3, 31.68], [-2.91, 5.4, 52.16], [-0.61, 4.03, 52.97], [-0.62, 9.18, 50.46], [-2.92, 7.54, 50.37], [-2.92, 5.87, 48.09], [-0.62, 4.24, 48.09], [-0.63, 9.13, 45.78], [-2.93, 7.49, 45.78], [-2.92, 5.87, 43.46], [-0.62, 4.24, 43.46], [-0.63, 9.13, 41.15], [-2.93, 7.49, 41.15], [-2.92, 5.87, 38.83], [-0.62, 4.24, 38.83], [-0.63, 9.13, 36.52], [-2.93, 7.49, 36.52], [-2.85, 5.91, 34.23], [-0.69, 4.14, 34.12], [-0.57, 9.02, 32.37], [-2.84, 7.44, 31.92], [-7.52, 5.4, 52.16], [-5.21, 4.03, 52.97], [-5.22, 9.18, 50.46], [-7.52, 7.54, 50.37], [-7.53, 5.87, 48.09], [-5.22, 4.24, 48.09], [-5.23, 9.13, 45.78], [-7.53, 7.49, 45.78], [-7.53, 5.87, 43.46], [-5.22, 4.24, 43.46], [-5.23, 9.13, 41.15], [-7.53, 7.49, 41.15], [-7.53, 5.87, 38.83], [-5.22, 4.24, 38.83], [-5.23, 9.13, 36.52], [-7.53, 7.49, 36.52], [-7.51, 5.89, 34.19], [-5.18, 4.38, 34.38], [-4.94, 9.25, 32.01], [-7.4, 7.73, 32.02]], "relaxed_positions_A": [[-3.33, 7.29, 7.57], [-0.83, 3.08, 8.16], [-5.51, 6.22, 8.13], [1.23, 3.89, 7.51], [-4.7, 10.49, 9.66], [2.24, 3.29, 9.6], [-9.19, 6.5, 9.72], [-6.86, 7.43, 9.83], [1.2, 4.12, 11.62], [-5.76, 6.5, 11.74], [-1.16, 3.24, 11.73], [-3.5, 7.24, 11.82], [-6.97, 7.25, 13.63], [0.0, 0.0, 13.72], [2.3, 3.25, 13.72], [-4.57, 10.64, 13.8], [-3.42, 7.39, 15.62], [-1.16, 3.25, 15.71], [-5.77, 6.51, 15.71], [1.09, 4.0, 15.79], [-4.68, 10.5, 17.61], [2.3, 3.25, 17.7], [0.0, 0.0, 17.7], [-6.87, 7.39, 17.78], [1.19, 4.14, 19.6], [-5.77, 6.51, 19.69], [-1.16, 3.25, 19.69], [-3.52, 7.25, 19.77], [-6.97, 7.25, 21.59], [0.0, 0.0, 21.68], [2.3, 3.25, 21.68], [-4.57, 10.64, 21.77], [-3.42, 7.39, 23.58], [-1.16, 3.25, 23.67], [-5.77, 6.51, 23.67], [1.09, 4.0, 23.76], [-4.62, 10.46, 25.63], [-6.85, 9.7, 25.58], [-9.15, 6.48, 25.62], [-6.79, 7.36, 25.81], [1.17, 4.15, 27.31], [-5.69, 6.5, 27.81], [-1.14, 3.27, 27.52], [-3.42, 7.21, 27.88], [-7.11, 7.4, 29.55], [-4.53, 12.87, 29.25], [1.79, 3.52, 29.64], [-4.91, 10.62, 29.79], [-1.02, 0.79, 7.57], [-3.14, 9.59, 8.16], [1.4, 6.22, 8.13], [-1.08, 10.4, 7.51], [-2.38, 3.98, 9.66], [-0.07, 9.8, 9.6], [-2.28, 6.5, 9.72], [0.04, 7.43, 9.83], [-5.71, 4.12, 11.62], [1.15, 6.5, 11.74], [-3.48, 9.75, 11.73], [3.4, 7.24, 11.82], [-0.06, 7.25, 13.63], [-2.31, 6.51, 13.72], [-4.61, 3.25, 13.72], [-2.26, 4.14, 13.8], [-1.1, 0.88, 15.62], [-3.47, 9.76, 15.71], [1.14, 6.51, 15.71], [-1.22, 10.5, 15.79], [-2.36, 4.0, 17.61], [-4.61, 3.25, 17.7], [-2.31, 6.51, 17.7], [0.04, 7.39, 17.78], [-5.71, 4.14, 19.6], [1.14, 6.51, 19.69], [-3.47, 9.76, 19.69], [3.39, 7.25, 19.77], [-0.06, 7.25, 21.59], [-2.31, 6.51, 21.68], [-4.61, 3.25, 21.68], [-2.26, 4.14, 21.77], [-1.1, 0.88, 23.58], [-3.47, 9.76, 23.67], [1.14, 6.51, 23.67], [-1.22, 10.5, 23.76], [-2.45, 4.01, 25.53], [-0.09, 9.79, 25.69], [-2.34, 6.52, 25.68], [-0.01, 7.44, 25.72], [-5.73, 4.15, 27.65], [1.14, 6.47, 27.52], [-3.5, 9.74, 27.8], [3.34, 7.25, 27.6], [0.28, 7.25, 29.55], [-1.96, 6.47, 29.65], [-4.55, 3.3, 29.72], [-2.1, 4.11, 29.69], [1.69, 5.39, 52.18], [-5.22, 10.52, 53.0], [-0.6, 2.66, 50.49], [1.69, 7.53, 50.4], [1.68, 5.86, 48.12], [-5.24, 10.74, 48.12], [-0.61, 2.61, 45.8], [1.68, 7.48, 45.8], [1.68, 5.86, 43.49], [-5.24, 10.74, 43.49], [-0.61, 2.61, 41.17], [1.68, 7.48, 41.17], [1.68, 5.86, 38.86], [-5.24, 10.74, 38.86], [-0.61, 2.61, 36.54], [1.68, 7.48, 36.54], [1.57, 5.81, 34.18], [-5.24, 10.85, 34.31], [-0.68, 2.83, 31.56], [1.64, 7.38, 31.75], [-2.91, 5.39, 52.18], [-0.61, 4.02, 53.0], [-0.62, 9.17, 50.49], [-2.92, 7.53, 50.4], [-2.92, 5.86, 48.12], [-0.62, 4.23, 48.12], [-0.63, 9.12, 45.8], [-2.93, 7.48, 45.8], [-2.92, 5.86, 43.49], [-0.62, 4.23, 43.49], [-0.63, 9.12, 41.17], [-2.93, 7.48, 41.17], [-2.92, 5.86, 38.86], [-0.62, 4.23, 38.86], [-0.63, 9.12, 36.54], [-2.93, 7.48, 36.54], [-2.85, 5.91, 34.24], [-0.68, 4.13, 34.14], [-0.62, 9.1, 32.35], [-2.86, 7.44, 31.93], [-7.51, 5.39, 52.18], [-5.21, 4.02, 53.0], [-5.22, 9.17, 50.49], [-7.52, 7.53, 50.4], [-7.52, 5.86, 48.12], [-5.22, 4.23, 48.12], [-5.23, 9.12, 45.8], [-7.53, 7.48, 45.8], [-7.52, 5.86, 43.49], [-5.22, 4.23, 43.49], [-5.23, 9.12, 41.17], [-7.53, 7.48, 41.17], [-7.52, 5.86, 38.86], [-5.22, 4.23, 38.86], [-5.23, 9.12, 36.54], [-7.53, 7.48, 36.54], [-7.51, 5.88, 34.22], [-5.18, 4.38, 34.42], [-4.95, 9.26, 32.04], [-7.42, 7.71, 32.05]], "largest_force_eV_per_A": 0.052}, "notes_on_the_results": {"warnings": ["r²SCAN inverts InSb's bands, at least with spin–orbit coupling, so its shifts are those of its p and s levels at Γ, which were told apart once beforehand. Its edges are less sure for that."]}, "run_times": ["structure search with the learned potential PET-MAD and D3 (156 atoms): 212 s on 16 vCPUs (Intel Xeon).", "r²SCAN+rVV10 potentials and edges of a bulk crystal in our DFT code, 2 runs (2 to 8 atoms): 5 to 7 s each on 16 vCPUs (AMD EPYC).", "HSE06 band edges of a bulk crystal in our DFT code, 2 runs (2 to 8 atoms): 6 to 9 s each on 16 vCPUs (AMD EPYC).", "r²SCAN+rVV10 relaxation of a slab in our DFT code, 3 runs (60 to 156 atoms): 47 to 213 s each on 16 vCPUs (AMD EPYC).", "r²SCAN+rVV10 single point of a slab in our DFT code, 3 runs (60 to 156 atoms): 47 to 244 s each on 16 vCPUs (AMD EPYC)."]}